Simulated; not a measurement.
{"material": "P6₃/mmc Zr₃Al₃C₅(0001) on R3m MoS₂(0001)", "family": "metals on semiconductors and insulators", "design": {"substrate": "MoS2 R3m", "film": "Zr3Al3C5", "fit": 1}, "method": "One abrupt interface between two stoichiometric slabs in vacuum, at 0 K, with the film strained to the substrate. Indices are on the axes of each space group's standard setting. Each crystal was relaxed beforehand in r²SCAN+rVV10 in VASP. The learned potential PET-MAD ranked its faces and endings, and with D3 chose the arrangement, and but for magnetic metals and some other magnets set the film's thinning and inner displacements and each slab's far face, which DFT holds as they are. r²SCAN+rVV10 in our DFT code (PAW, 480 eV, dipole correction) relaxed up to 6 Å on each side of the interface, and the same atoms of each slab alone, for up to three pairs of endings. The values are those of the pair with the highest work of separation less the cost of its two cuts, which is the potential's less what the bare slabs gain in DFT. Band edges are those of the unstrained bulk crystals in HSE06, plus any spin–orbit shift from r²SCAN in VASP, lined up by the atoms' potentials in each slab's middle, and followed to the interface along any field there.", "check_against_measurements": {"summary": "The barriers were compared with published measurements on 249 pairs, whatever face was measured and with a pair's two barriers related by its measured gap, and were 0.45 eV off for electrons and 0.53 for holes (root mean square), with the largest misses on wide gaps. Their differences between two substrates under one metal beat predicting none, though for electrons only narrowly without the gaps of over 5 eV, but those between two metals on one substrate didn't: they were 0.44 eV off against 0.38, though 70% of those measured at 0.2 eV or more had the right sign. The works were compared with those of 62 pairs, mostly from liquid drops on ceramics or glass and then raised by 28% (the median by which the solid metals' calculated surface energies exceed their liquids' measured surface tensions), and were 0.76 J/m² too high on average, most of all on nitrides, SiC and diamond, and their differences were worse than predicting none (1.04 against 0.54 J/m²). The dipole is unchecked. Where two metals' barriers were calculated to differ by 0.65 eV or more, the measured difference was typically a third of that, so a ranking of metals is the calculation's, and may not hold in real contacts. The 25 electron barriers that were calculated at 0.6 eV or less, with 1.5 eV or more for holes, were 0.5 eV too low on average. About a fifth of the library was added after this comparison: most of its magnets, ordered alloys and semimetals, every crystal of over 24 atoms, and those with Pr, Nd or a noble gas. Eleven electron barriers with those metals, seven of them Cr's, were then 0.77 eV off, or 0.43 without Cr on BN, which was 2.2 eV too low. Three more were stopped unfinished.", "properties": {"electron barrier": {"bar": "missed, with an error in a change of substrate of 0.63 eV, against a bar of 0.40 and 1.31 for predicting no change", "least_change_taken_as_resolved": "0.65 eV"}, "hole barrier": {"bar": "missed, with an error in a change of substrate of 0.80 eV, against a bar of 0.40 and 1.71 for predicting no change", "least_change_taken_as_resolved": "0.8 eV"}}, "failed": {"a barrier's change between two metals on one substrate": "an error of 0.44 eV, against a bar of 0.40 and 0.38 for predicting no change", "work of separation": "an error in a change of 1.04 J/m², against a bar of 0.45 and 0.54 for predicting no change"}}, "known_limit": "Against measurements of liquid metals on crystals with a gap, this method's works of separation did worse than predicting no change. They are those of ideal, clean faces, and can be many times the measured ones, above all on diamond, SiC and nitrides. Our DFT code often warns that a k-mesh, which is shifted off Γ, lacks the crystal's symmetry. For 107 bulk crystals with that warning, the HSE06 gaps were within 0.1 eV of VASP's. Its effect on the slabs is untested.", "warnings": ["Nothing tests how far the two crystals would react in time, or whether this interface could be grown. Other faces, endings or oxygen contents can give very different values."], "caution": "Some of these results are doubtful; see the notes after them.", "substrate": {"formula": "MoS2", "space_group": "R3m", "lattice_lengths_A": [3.178, 3.178, 18.608], "face": "(0001)", "cells_in_the_ending": 1, "outer_planes_before_relaxing": "S, Mo at 1.6 Å", "on_the_relaxed_bare_face": "each element's outermost atom lies at a depth of 0.0 Å for S and 1.6 Å for Mo", "hse06_gap_eV": 1.41, "r2scan_rvv10_gap_without_spin_orbit_coupling_eV": 1.02, "spin_orbit_coupling_included": true, "bare_ionisation_energy_eV": 5.74, "bare_electron_affinity_eV": 4.32}, "film": {"formula": "Zr3Al3C5", "space_group": "P6_3/mmc", "lattice_lengths_A": [3.344, 3.344, 27.586], "face": "(0001)", "cells_in_the_ending": 1, "outer_planes_before_relaxing": "Al, C at 0.7 Å, Zr at 2.3 Å", "on_the_relaxed_bare_face": "each element's outermost atom lies at a depth of 0.0 Å for Al, 0.7 Å for C and 2.3 Å for Zr", "note": "The lattice lengths are the unstrained crystal's, and the bare levels the strained film's.", "bare_work_function_eV": 3.85}, "fit": "1 cell of Zr₃Al₃C₅(0001) on 1 of MoS₂(0001), with [1-210] along [1-210], in 8.7 Å² and 23 atoms; the film is strained by −5.0% and −5.0% in the plane and +2.8% along its normal", "values": {"electron_barrier_eV": 0.52, "hole_barrier_eV": 0.89, "work_of_separation_J_per_m2": 1.72, "shortest_distance_across_A": 2.39, "interface_dipole_eV": -0.99}, "standard_errors": {}, "definitions": {"electron_barrier_eV": "The substrate's conduction edge less the Fermi level.", "hole_barrier_eV": "The Fermi level less the substrate's valence edge.", "work_of_separation_J_per_m2": "The energy to part the interface into two relaxed slabs, with the film still strained.", "shortest_distance_across_A": "The shortest distance between an atom of the substrate and one of the film.", "interface_dipole_eV": "How far joining raises the film's levels against the substrate's, from where a common vacuum level puts them."}, "search": ["the learned potential PET-MAD, with D3's dispersion, relaxed 32 placings of 2 pairs of endings, and has a work of separation of 2.12 J/m² for this one", "MoS₂ ends, before relaxing and in one cell of its face, in S, Mo at 1.6 Å", "Zr₃Al₃C₅ ends, before relaxing and in one cell of its face, in Al, C at 0.7 Å, Zr at 2.3 Å"], "other_endings": ["in the same DFT with Zr₃Al₃C₅ ending in AlC, Al at 2.0 Å, C at 2.7 Å, which ranks 0.99 J/m² behind: electron barrier 0.29 eV, hole barrier 1.12 eV, dipole −0.87 eV and work of separation 0.74 J/m², with a bare work function of 3.74 eV for Zr₃Al₃C₅ and Al–S nearest across (its joined cell's furthest atom, of Al, moved 0.37 Å)"], "bonding": "shortest distance across 2.39 Å (Al–S, the film's atom first); contacts within 1.17 times their covalent radii and 0.7 Å of both atoms' shortest: Al–S 11.4 per nm² at 2.39 Å", "structure": {"cell_A": [[3.178, 0.0, 0.0], [-1.589, 2.752, 0.0], [0.0, 0.0, 50.4]], "symbols": "S Mo S S Mo S S Mo S S Mo S Al C Al C Zr C Zr C Zr C Al", "substrate_atoms": 12, "positions_from_the_learned_potential_A": [[1.59, 0.93, 7.02], [-0.0, 0.01, 8.57], [1.59, 0.93, 10.13], [-0.0, 0.0, 13.16], [-0.0, 1.83, 14.72], [0.0, 0.0, 16.27], [-0.0, 1.83, 19.37], [1.59, 0.92, 20.92], [0.0, 1.83, 22.48], [1.61, 0.91, 25.47], [-1.57, 2.74, 27.05], [1.61, 0.91, 28.59], [-1.58, 2.74, 43.38], [0.01, 1.82, 43.08], [0.01, 1.83, 41.13], [-1.58, 2.75, 40.21], [1.6, 0.91, 38.75], [0.01, 1.83, 37.45], [-1.58, 2.74, 36.03], [1.6, 0.91, 34.6], [0.01, 1.83, 33.3], [-1.57, 2.74, 31.69], [1.6, 0.91, 30.98]], "relaxed_positions_A": [[1.59, 0.93, 7.02], [-0.0, 0.01, 8.57], [1.59, 0.93, 10.13], [0.0, 0.0, 13.16], [0.0, 1.83, 14.72], [0.0, 0.0, 16.27], [0.0, 1.83, 19.37], [1.59, 0.92, 20.92], [0.0, 1.83, 22.48], [1.6, 0.91, 25.47], [-1.58, 2.75, 27.03], [1.6, 0.91, 28.62], [-1.57, 2.74, 43.4], [0.02, 1.82, 43.11], [0.01, 1.83, 41.15], [-1.57, 2.74, 40.23], [1.6, 0.91, 38.77], [0.02, 1.83, 37.48], [-1.57, 2.74, 36.05], [1.61, 0.91, 34.64], [0.02, 1.83, 33.34], [-1.58, 2.74, 31.74], [1.6, 0.91, 31.02]], "largest_force_eV_per_A": 0.03}, "notes_on_the_results": {"warnings": ["Zr₃Al₃C₅ has few states at its Fermi level, which its faces, strain or doping can therefore move, and it's calculated without spin–orbit coupling."]}, "run_times": ["structure search with the learned potential PET-MAD and D3 (23 atoms): 114 s on 16 vCPUs (AMD EPYC).", "r²SCAN+rVV10 potentials and edges of a bulk crystal in our DFT code (3 atoms): 9 s on 16 vCPUs (AMD EPYC).", "HSE06 band edges of a bulk crystal in our DFT code (3 atoms): 17 s on 16 vCPUs (AMD EPYC).", "r²SCAN+rVV10 relaxation of a slab in our DFT code, 5 runs (11 to 23 atoms): 15 to 58 s each on 16 vCPUs (AMD EPYC, Intel Xeon).", "r²SCAN+rVV10 single point of a slab in our DFT code, 5 runs (11 to 23 atoms): 18 to 251 s each on 16 vCPUs (AMD EPYC)."]}